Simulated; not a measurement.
{"formula": "Fr2ThBr6", "space_group": "Fm-3m", "property": "effective masses", "method": {"name": "r²SCAN+rVV10 without spin–orbit coupling or phonons, as the bare bands' conductivity masses, averaged over each edge's carriers at 300 K", "program": "The DFT code and BoltzTraP2 26.3.1"}, "notes": ["The distance to the next band is the least at one k-point, among the states within 0.1 eV of the edge.", "A density-of-states mass gives the effective density of states at 300 K, and can lie under the conductivity mass where a band isn't parabolic.", "Spin–orbit coupling splits a degenerate valence top, and in our tests on nine cubic crystals made the holes' density-of-states mass 1.8 times lighter.", "In reality an actinide's 5f bands are much changed by spin–orbit coupling and by correlation, which are left out, so the figures for any edge that is made of them are only a rough guide.", "The remaining notes are on the crystal's structure and ground state.", "Nearly all the compounds of Fr from which the hull is built are copies of like elements' compounds, so a missing competing phase is likelier than usual.", "The gap of a halide in r²SCAN+rVV10 is typically 25 to 35% too narrow, by our tests.", "With spin–orbit coupling a gap in r²SCAN+rVV10 is usually too narrow, so it needn't be nearer the real one than the gap without."], "caution": "Some of these results are doubtful; see the notes after them.", "structure": {"cell": {"a": 11.192}, "sites": [["Fr", "8c", 0.25, 0.25, 0.25], ["Th", "4a", 0, 0, 0], ["Br", "24e", 0.2533, 0, 0]], "relaxed_in": "r²SCAN+rVV10", "starting_structure": "a guess, made by putting other elements into another crystal's structure, with its cell estimated from like compounds, by learned potentials and a fit to DFT's volumes"}, "values": {"electron_mass_mₑ": 41, "electron_density_of_states_mass_mₑ": 13, "effective_density_of_conduction_states_at_300_K_per_cm3": 1.1e+21, "conduction_bottom_at": "Γ", "distance_to_the_next_conduction_band_eV": 0.17, "hole_mass_mₑ": 1.9, "hole_density_of_states_mass_mₑ": 7.7, "effective_density_of_valence_states_at_300_K_per_cm3": 5.4e+20, "valence_top_at": "Γ", "distance_to_the_next_valence_band_eV": 0.0}, "ground_state": {"method": "r²SCAN+rVV10", "program": "dft", "energy_above_hull_meV_per_atom": 0, "magnetic_order": "none"}, "notes_on_the_results": {"notes": ["Three bands meet at the valence top, to within 5 meV."], "on_the_method": {"known_error": "We have no test on bands as narrow as its electrons', whose masses depend strongly on the functional, and whose real carriers often hop as small polarons."}}, "run_times": {"this_property": ["r²SCAN+rVV10 single point with band energies, 3 runs (9 atoms, 3×3×3 k-mesh): from 15 s (bands at 3 k-points) to 25 s (bands at 16 k-points) on 4 vCPUs (Intel Xeon), summing to 57 s.", "r²SCAN+rVV10 single point with band energies, 4 runs (9 atoms, 3×3×3 k-mesh): from 14 s (bands at 84 k-points) to 42 s (bands at 320 k-points) on 16 vCPUs (Intel Xeon), summing to 1.8 min.", "BoltzTraP2, band interpolation and Boltzmann transport (9 atoms, 16 bands, 250 irreducible k-points): 13 s on 4 vCPUs (AMD EPYC).", "Together these used 33 vCPU-minutes."]}}